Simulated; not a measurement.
{"title": "Ordered monolayers of R–SH (R = 1H,1H,2H,2H-perfluorohexyl) on bare Al(111)", "method": "Plane-wave PAW DFT in VASP 6.6.1, at 0 K with no vibrations. rev-vdW-DF2 relaxed the structures, and r²SCAN+rVV10, optB88-vdW and BEEF-vdW are single points on those. The three vdW-DFs use VASP's recommended PAW datasets at 500 eV, and r²SCAN+rVV10 harder ones at 600 eV. The single points have real-space projectors, a dipole correction and on a metal a finer mesh of k-points than the relaxations. Smearing is Gaussian, of 0.15 eV on a metal and otherwise 0.03, and energies are extrapolated to none. At each density, rigid molecules with extended chains were packed from random starts, the learned potential PET-MAD-S with D3 relaxed and varied the best of those, and DFT relaxed the lowest few. The free molecule is the lowest of up to four conformers, with its chain extended.", "known_errors": "This kind of calculation missed our marks against measured monolayers, each of which was compared at its measured density, or else at the one with the lowest energy per molecule. For 33 layers the change of work function was off by 0.5 to 0.6 eV (69 to 87%, by the functional), mostly too negative, which is about as poor as guessing one value. Only 8 of those were measured from a clean face, and there rev-vdW-DF2 was off by 0.4 eV (56%). The tilts of 22 were off by 23° (109%), mostly too large. The thicknesses of 13 were off by 18%, and the densities of 18 by 19%, both mostly too small. The energies are unchecked. A second, harder search of 55 random layers found a packing over 0.1 eV lower for 3 of them, by up to 0.3 eV (16%). It moved their changes of work function, which depend strongly on the packing, by about 0.14 eV (12%) on average, and by up to 1.6 eV. Finer k-points moved 16 layers' energies by at most 0.02 eV (0.3% on average). The layer is a perfect crystal with at most three molecules in its cell, on a flat face. So small a cell can space the heads unevenly, which overstates a layer's crowding. A real layer has disordered chains, domains and pinholes, and may rebuild the face, as thiolates do on Cu, Ag and Au by binding adatoms. The search started from the stated form of the head, with acidic protons free to move, so another form may be lower. No barrier to forming the layer, or to its falling apart, was calculated. The energies leave out the entropy that a gas loses on binding, and any solvent, so they don't by themselves say which density forms. ", "face": {"name": "bare Al(111)", "made": "The slab was cut from the bulk crystal, with 4 atomic layers. The lowest 2 are held at the bulk's places. It keeps the lattice constants of r²SCAN+rVV10, and was relaxed again in each layer's own cell.", "known_error": "This slab is thin: in single points with six more planes, three layers bound 0.05 to 0.14 eV (3 to 4%) more weakly, and their changes of work function were up to 0.1 eV (8%) more negative."}, "molecule": {"formula": "C₆H₅F₉S", "smiles": "SCCC(F)(F)C(F)(F)C(F)(F)C(F)(F)F", "R": "1H,1H,2H,2H-perfluorohexyl"}, "equation": "R–SH → RS* + ½ H₂", "notation": "* marks what is on the face, and a negative energy is downhill from the clean face and the gas. A tilt is from the face's normal, and the thickness runs from the clean face's highest atom to each molecule's highest, both other than H, and is averaged over the cell's molecules. The change of work function is that of the vacuum level over the face, against that under the slab.", "layers": [{"molecules_per_nm²": 3.63, "area_per_molecule_Å²": 27.6, "molecules_in_the_cell": 1, "k_points": "8×8", "energy_of_the_equation_per_molecule_eV": {"rev-vdW-DF2": -1.65, "r²SCAN+rVV10": -1.75, "optB88-vdW": -1.97, "BEEF-vdW": -1.55}, "energy_per_area_in_rev-vdW-DF2_eV_per_nm²": -6.0, "change_of_work_function_eV": {"rev-vdW-DF2": 0.81, "r²SCAN+rVV10": 0.76, "optB88-vdW": 0.87, "BEEF-vdW": 0.9}, "work_function_of_the_clean_slab_eV": {"rev-vdW-DF2": 4.25, "r²SCAN+rVV10": 4.17, "optB88-vdW": 4.22, "BEEF-vdW": 4.29}, "tilt_of_each_tail_degrees": [38], "thickness_Å": 9.4, "gauche_bonds_within_the_cell's_tails": 0, "each_molecule's_bonds_to_the_face_Å": ["S–Al 2.44, S–Al 2.44"], "packings_relaxed_with_the_potential": 59, "DFT's_other_packings_above_it_eV_per_molecule": [0.14, 0.17]}, {"molecules_per_nm²": 2.9, "area_per_molecule_Å²": 34.4, "molecules_in_the_cell": 1, "k_points": "6×9", "energy_of_the_equation_per_molecule_eV": {"rev-vdW-DF2": -1.59, "r²SCAN+rVV10": -1.59, "optB88-vdW": -1.9, "BEEF-vdW": -1.45}, "energy_per_area_in_rev-vdW-DF2_eV_per_nm²": -4.6, "change_of_work_function_eV": {"rev-vdW-DF2": 0.2, "r²SCAN+rVV10": 0.15, "optB88-vdW": 0.25, "BEEF-vdW": 0.27}, "work_function_of_the_clean_slab_eV": {"rev-vdW-DF2": 4.22, "r²SCAN+rVV10": 4.14, "optB88-vdW": 4.2, "BEEF-vdW": 4.26}, "tilt_of_each_tail_degrees": [54], "thickness_Å": 8.2, "gauche_bonds_within_the_cell's_tails": 0, "each_molecule's_bonds_to_the_face_Å": ["S–Al 2.46, S–Al 2.46"], "packings_relaxed_with_the_potential": 57, "DFT's_other_packings_above_it_eV_per_molecule": [0.02, 0.18]}, {"molecules_per_nm²": 2.42, "area_per_molecule_Å²": 41.3, "molecules_in_the_cell": 1, "k_points": "6×8", "energy_of_the_equation_per_molecule_eV": {"rev-vdW-DF2": -1.53, "r²SCAN+rVV10": -1.54, "optB88-vdW": -1.78, "BEEF-vdW": -1.44}, "energy_per_area_in_rev-vdW-DF2_eV_per_nm²": -3.7, "change_of_work_function_eV": {"rev-vdW-DF2": -0.57, "r²SCAN+rVV10": -0.63, "optB88-vdW": -0.54, "BEEF-vdW": -0.5}, "work_function_of_the_clean_slab_eV": {"rev-vdW-DF2": 4.24, "r²SCAN+rVV10": 4.16, "optB88-vdW": 4.21, "BEEF-vdW": 4.27}, "tilt_of_each_tail_degrees": [63], "thickness_Å": 7.7, "gauche_bonds_within_the_cell's_tails": 0, "each_molecule's_bonds_to_the_face_Å": ["S–Al 2.44, S–Al 2.45"], "packings_relaxed_with_the_potential": 64, "DFT's_other_packings_above_it_eV_per_molecule": [0.06, 0.08]}], "between_the_densities": {"molecules_per_nm²_with_the_lowest_energy_per_molecule": {"rev-vdW-DF2": 3.63, "r²SCAN+rVV10": 3.63, "optB88-vdW": 3.63, "BEEF-vdW": 3.63}, "one_density_is_within_0.05_eV_of_the_lowest_in_every_method": true, "energy_of_each_added_molecule_eV": {"from 2.42 to 2.90 per nm²": {"rev-vdW-DF2": -1.9, "r²SCAN+rVV10": -1.8, "optB88-vdW": -2.5, "BEEF-vdW": -1.5}, "from 2.90 to 3.63 per nm²": {"rev-vdW-DF2": -1.9, "r²SCAN+rVV10": -2.4, "optB88-vdW": -2.3, "BEEF-vdW": -1.9}}, "note": "An added molecule's energy is a small difference between two layers, which magnifies their errors several times."}, "structure_of_one_layer": {"molecules_per_nm²": 3.63, "cell_Å": [[2.82, 4.885, 0.0], [-2.82, 4.885, 0.0], [0.0, 0.0, 36.0]], "atoms_Å": ["Al -1.41 4.07 1.00 held", "Al 0.00 3.26 3.30 held", "Al 1.40 2.45 5.78", "Al 0.08 6.46 7.97", "Al 0.00 1.63 1.00 held", "Al -1.41 5.70 3.30 held", "Al 0.04 4.88 5.65", "Al 1.46 4.05 8.28", "Al 0.00 6.51 1.00 held", "Al 1.41 5.70 3.30 held", "Al 0.01 -0.01 5.65", "Al -1.43 4.08 7.94", "Al 1.41 4.07 1.00 held", "Al 0.00 8.14 3.30 held", "Al -1.38 2.41 5.65", "Al 0.03 1.59 8.28", "S 0.47 2.98 10.23", "C 1.70 2.18 11.37", "C 2.55 3.25 12.06", "C 3.25 2.66 13.27", "F 4.12 1.65 12.89", "F 2.32 2.10 14.12", "C 4.07 3.71 14.09", "F 5.17 4.04 13.34", "F 3.30 4.83 14.22", "C 4.54 3.28 15.51", "F 5.31 2.16 15.39", "F 3.45 3.00 16.29", "C 5.38 4.33 16.31", "F 5.77 3.77 17.48", "F 6.49 4.69 15.62", "F 4.65 5.43 16.57", "H 1.09 1.62 12.10", "H 2.31 1.47 10.79", "H 1.91 4.07 12.41", "H 3.31 3.66 11.37"]}, "run_times": ["rev-vdW-DF2 relaxation of a molecule in VASP, with the learned potential PET-MAD-S choosing the steps (21 atoms): 427 s on 32 vCPUs (AMD EPYC).", "single points of a molecule in VASP, in rev-vdW-DF2, optB88-vdW, BEEF-vdW (21 atoms): 1,040 s on 32 vCPUs (AMD EPYC).", "single points of a molecule in VASP, in r²SCAN+rVV10 (21 atoms): 209 s on 32 vCPUs (AMD EPYC).", "rev-vdW-DF2 relaxation of a molecule in VASP, with the learned potential PET-MAD-S choosing the steps (2 atoms): 160 s on 8 vCPUs (AMD EPYC).", "single points of a molecule in VASP, in rev-vdW-DF2, optB88-vdW, BEEF-vdW (2 atoms): 206 s on 8 vCPUs (AMD EPYC).", "single points of a molecule in VASP, in r²SCAN+rVV10 (2 atoms): 183 s on 8 vCPUs (AMD EPYC).", "search over packings with the learned potential PET-MAD-S and D3, 3 runs (36 to 44 atoms): 115 to 374 s each on 16 vCPUs (AMD EPYC, Intel Xeon).", "rev-vdW-DF2 relaxation in VASP, with the learned potential PET-MAD-S choosing the steps, 17 runs (16 to 44 atoms): 410 to 1,344 s each on 16 vCPUs (AMD EPYC, Intel Xeon).", "single points in VASP, in rev-vdW-DF2, optB88-vdW, BEEF-vdW, 10 runs (16 to 44 atoms): 394 to 1,292 s each on 16 vCPUs (AMD EPYC, Intel Xeon).", "single points in VASP, in r²SCAN+rVV10, 6 runs (16 to 44 atoms): 591 to 2,108 s each on 32 vCPUs (AMD EPYC, Intel Xeon).", "single points in VASP, in rev-vdW-DF2, with spin, 3 runs (36 to 44 atoms): 351 to 611 s each on 16 vCPUs (AMD EPYC, Intel Xeon)."]}